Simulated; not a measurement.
{"material": "amorphous Si₄₄Ta₂₉Mg₂₇ oxide", "family": "silicate, aluminate and oxynitride glasses", "design": {"Al": 0, "Mg": 27, "Sr": 0, "La": 0, "Y": 0, "Sc": 0, "Ta": 29, "Ti": 0, "nitrogen": 0}, "nominal_atomic_percent": {"Si": 15.3, "Ta": 10.09, "Mg": 9.39, "O": 65.22}, "method": "One small cell of this glass, which a learned potential quenched from the melt. r²SCAN in the DFT code relaxed the atoms without spin, in a cell whose volume the potential had set, and HSE06 was run on the result. A gap lies between a cell's highest filled and lowest empty levels at Γ, so tail and defect states count. The formation energy is from the elements' crystals and O₂ and N₂ molecules, with no correction. The quench is many orders of magnitude faster than any real melt's, and the glass has no hydrogen or pores, so a deposited film may be denser or lighter. This composition may crystallise or unmix when it is really melted.", "check_against_measurements": "None of these values has been checked against measurements.", "atoms_in_the_cell": {"Mg": 7, "O": 51, "Si": 12, "Ta": 8}, "shows_crystalline_order": false, "formation_energy_ev_per_atom": -2.927, "r2scan_gap_ev": 3.708, "hse06_gap_ev": 4.897, "relaxation": {"converged": true, "steps": 8, "energy_change_ev": -0.283, "largest_force_left_ev_per_angstrom": 0.056}, "structure_from_the_learned_potential": {"cubic_cell_side_angstrom": 10.316, "positions_angstrom": {"Mg": [[7.919, 3.976, 8.671], [0.106, 6.485, 1.02], [4.261, 2.757, 3.791], [7.935, 8.163, 1.279], [9.26, 1.286, 2.726], [4.879, 10.053, 3.168], [0.209, 10.152, 10.254]], "O": [[2.835, 1.341, 6.814], [8.411, 7.663, 4.995], [9.854, 4.463, 1.187], [9.107, 5.512, 8.033], [8.945, 9.76, 3.693], [5.496, 4.065, 2.642], [4.473, 3.475, 0.176], [0.398, 8.969, 5.786], [6.516, 1.41, 10.137], [9.5, 7.575, 2.404], [1.26, 8.654, 0.533], [0.841, 0.02, 8.013], [3.02, 5.555, 5.612], [4.251, 8.566, 9.027], [7.218, 4.216, 0.267], [9.475, 2.184, 4.37], [1.517, 8.975, 3.219], [2.256, 8.058, 7.442], [2.627, 3.886, 3.342], [5.072, 1.467, 2.211], [4.711, 6.932, 7.037], [4.231, 0.907, 4.613], [4.198, 6.42, 3.352], [7.874, 5.297, 2.665], [8.628, 10.033, 0.416], [9.439, 2.95, 9.294], [6.562, 4.858, 7.337], [4.108, 6.115, 10.266], [3.724, 8.724, 1.683], [4.842, 3.643, 5.455], [7.868, 2.655, 2.013], [3.72, 4.482, 8.218], [6.368, 9.062, 0.127], [6.408, 5.952, 4.972], [8.801, 7.03, 10.198], [8.885, 4.371, 5.774], [7.282, 10.046, 5.727], [1.692, 2.163, 9.016], [0.381, 1.535, 1.159], [7.522, 0.004, 8.274], [1.945, 6.675, 2.021], [6.439, 8.869, 3.481], [1.97, 4.479, 10.296], [0.791, 6.445, 4.391], [0.36, 2.404, 6.705], [6.163, 6.986, 1.531], [5.545, 1.267, 6.965], [4.226, 9.423, 6.487], [7.679, 7.396, 7.588], [8.054, 2.113, 6.736], [10.145, 8.034, 8.256]], "Si": [[9.312, 2.749, 5.812], [2.094, 8.315, 1.847], [3.527, 4.627, 9.832], [7.653, 9.099, 4.494], [8.918, 7.034, 8.609], [1.42, 1.53, 7.555], [4.206, 0.703, 6.199], [7.282, 0.005, 9.872], [3.871, 8.218, 7.473], [8.275, 4.19, 1.548], [7.099, 0.797, 6.919], [0.848, 8.821, 7.309]], "Ta": [[5.921, 2.687, 1.11], [4.825, 7.835, 0.362], [6.008, 5.805, 3.097], [2.487, 5.631, 3.796], [0.575, 3.035, 0.03], [4.604, 5.011, 6.64], [7.838, 5.903, 6.302], [10.273, 8.12, 4.047]]}}, "structure_relaxed_by_dft": {"cubic_cell_side_angstrom": 10.316, "positions_angstrom": {"Mg": [[7.925, 3.994, 8.686], [0.092, 6.399, 1.056], [4.189, 2.745, 3.812], [7.989, 8.144, 1.235], [9.275, 1.292, 2.772], [4.855, 10.063, 3.198], [0.232, 10.229, 10.172]], "O": [[2.836, 1.339, 6.849], [8.348, 7.63, 4.948], [9.858, 4.431, 1.212], [9.105, 5.49, 7.98], [8.948, 9.746, 3.664], [5.499, 4.057, 2.666], [4.487, 3.488, 0.169], [0.375, 8.899, 5.774], [6.526, 1.384, 10.214], [9.525, 7.577, 2.358], [1.303, 8.795, 0.508], [0.797, 0.018, 7.98], [3.11, 5.673, 5.543], [4.228, 8.569, 9.09], [7.236, 4.218, 0.269], [9.479, 2.191, 4.408], [1.537, 8.952, 3.212], [2.288, 8.114, 7.43], [2.603, 3.947, 3.342], [5.045, 1.492, 2.239], [4.732, 6.938, 7.143], [4.191, 0.895, 4.632], [4.208, 6.385, 3.229], [7.862, 5.255, 2.679], [8.648, 10.0, 0.345], [9.416, 2.915, 9.346], [6.578, 4.858, 7.311], [4.098, 6.119, 10.277], [3.736, 8.713, 1.687], [4.702, 3.58, 5.505], [7.848, 2.636, 2.025], [3.749, 4.466, 8.198], [6.371, 9.047, 0.135], [6.283, 5.879, 5.013], [8.833, 6.96, 10.181], [8.872, 4.387, 5.754], [7.317, 10.1, 5.706], [1.653, 2.085, 9.074], [0.338, 1.561, 1.192], [7.484, 0.022, 8.27], [1.917, 6.699, 1.957], [6.41, 8.932, 3.498], [1.981, 4.476, 10.26], [0.74, 6.415, 4.339], [0.373, 2.446, 6.74], [6.215, 6.976, 1.524], [5.562, 1.319, 6.949], [4.299, 9.454, 6.542], [7.731, 7.391, 7.568], [8.075, 2.143, 6.785], [10.19, 7.992, 8.27]], "Si": [[9.324, 2.771, 5.843], [2.074, 8.327, 1.799], [3.534, 4.629, 9.807], [7.662, 9.114, 4.479], [8.955, 7.0, 8.591], [1.41, 1.529, 7.572], [4.212, 0.725, 6.229], [7.277, 10.303, 9.865], [3.899, 8.239, 7.511], [8.274, 4.166, 1.555], [7.108, 0.826, 6.907], [0.848, 8.813, 7.291]], "Ta": [[5.918, 2.685, 1.136], [4.838, 7.813, 0.387], [6.023, 5.79, 3.099], [2.49, 5.684, 3.771], [0.564, 3.029, 0.055], [4.621, 5.019, 6.603], [7.832, 5.905, 6.294], [10.279, 8.104, 4.005]]}}, "run_times": ["a learned potential's quench at 7 K/ps in LAMMPS, 4 melts to a run, 4 runs (397 to 399 atoms): 3,534 to 4,648 s each on 4 vCPUs (AMD EPYC).", "a learned potential's quench of 6 small cells in LAMMPS (80 atoms): 268 s on 4 vCPUs (AMD EPYC).", "r²SCAN relaxation, 6 runs (78 to 80 atoms): 56 to 125 s each on 16 vCPUs (Intel Xeon).", "r²SCAN single point, 6 runs (78 to 80 atoms): 6 to 19 s each on 16 vCPUs (AMD EPYC, Intel Xeon).", "HSE06 single point, 6 runs (78 to 80 atoms): 11 to 40 s each on 16 vCPUs (AMD EPYC, Intel Xeon)."]}